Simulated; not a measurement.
{"formula": "V2CSe2", "space_group": "R-3m", "property": "orbital make-up of the electronic states", "method": {"name": "r²SCAN+rVV10, with Löwdin's projections of the states", "program": "our DFT code", "known_error": "In our tests on 61 crystals, our DFT code and VASP agreed within 0.05 eV on a centre and 1 point on a share nine times in ten, but another choice of orbitals often changes a share by 10 to 60% of itself, and typically moves a centre by 0.1 eV, or by 0.3 for an early metal's d and 0.7 for a metal's p."}, "notes": ["Our DFT code projects the states on free atoms' orbitals, made orthogonal by Löwdin's method, and our own script averages over energy, so counts and shares are approximate.", "A shell's centre is the mean energy of the middle 80% of its filled states, over all its element's atoms, and its marks are the means around their 10% and 90% points. Its count includes its share of the bonds, so a formally empty shell has one too.", "Energies are from the Fermi level, and states are counted down to −17 eV. A shell may have gaps between its marks, so its centre is a mean and needn't be a level. Weight in a distant band can pull a mark far out, and the centre too.", "Densities of states are of both spins, and are converged to about 5%, except beside narrow peaks and in dips. Those at the Fermi level are averaged over about 0.1 eV, so beside a steep edge they take in its tail.", "The rest of the states lies in shells that aren't named, such as most elements' outer s, or in no orbital, as between the atoms. Most metals' empty p shells aren't projected on, so their neighbours' counts and shares take in part of that weight.", "These states are calculated without spin–orbit coupling, which would split Se 4p."], "caution": "The crystal's structure or ground state is in some doubt; see the notes after the results.", "values": {"filled_shells": {"V 3d": {"electrons_per_atom": 3.8, "centre_eV": -2.95, "lower_mark_eV": -7.1, "upper_mark_eV": -0.6}, "C 2p": {"electrons_per_atom": 3.4, "centre_eV": -4.38, "lower_mark_eV": -6.0, "upper_mark_eV": -2.4}, "Se 4p": {"electrons_per_atom": 4.3, "centre_eV": -3.49, "lower_mark_eV": -5.9, "upper_mark_eV": -1.2}}, "states_at_the_fermi_level_per_eV_per_atom": 0.21, "mean_states_per_eV_per_atom_in_ranges_from_the_fermi_level": {"−1.5 to 0 eV": 0.43, "−0.3 to 0 eV": 0.25, "0 to 0.3 eV": 0.28, "0 to 1.5 eV": 0.75}, "shares_at_the_fermi_level_percent": {"V 3d": 74, "Se 4p": 20, "C 2p": 4, "the rest": 2}, "states_at_the_fermi_level_per_eV_per_atom_of_its_element": {"V 3d": 0.39, "C 2p": 0.043, "Se 4p": 0.11}}, "structure": {"cell": {"a": 3.12, "c": 26.925}, "sites": [["V", "6c", 0, 0, 0.3724], ["C", "3a", 0, 0, 0], ["Se", "6c", 0, 0, 0.2306]], "relaxed_in": "r²SCAN+rVV10", "starting_structure": "a guess, made by putting other elements into a structure that a learned potential had relaxed, and scaling its cell"}, "ground_state": {"method": "r²SCAN+rVV10", "program": "our DFT code", "energy_above_hull_meV_per_atom": 108, "magnetic_order": "antiferromagnetic", "kind_of_order_is_decided_in_this_method": false}, "notes_on_the_results": {"notes": ["Within 1.5 eV of the Fermi level the density of states, per eV and atom and averaged over about 0.1 eV, is highest (1.60) at +1.40 eV. Within 1.5 eV of the Fermi level it is lowest (0.19) at +0.05 eV.", "The remaining notes are on the crystal's structure and ground state.", "The magnetic order is undecided, since the lowest states are too close to rank with confidence. DFT often gives a metal weak moments that the real one lacks, so this one's may not be real."]}, "run_times": {"this_property": ["Our DFT code, r²SCAN+rVV10 single point with density of states (10 atoms, 1,008 k-points, 5,292-point k-mesh for the density of states, spin-polarised): 2.3 min on 16 vCPUs (AMD EPYC)."]}}